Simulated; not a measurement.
{"series": "Substitutes for Mo, and its vacancy, at the ⟨100⟩ edge dislocation in Mo", "what_changes": "the defect", "about": "These values are gathered from the members' own records, and the series may have further members that aren't given here. A pair of members is compared in the methods that have both. The methods disagree on it if two put it in opposite orders, each by more than any stated margin, and it's otherwise too close to tell if one is within that margin. Signs are counted likewise. A percentage is null where the mean size is within the margin. Agreement between methods doesn't show that they're right.", "quantities": [{"quantity": "the binding energy at the best place found, in eV (positive for attraction)", "methods_and_checks": ["Plane-wave PAW DFT, on periodic arrays of dislocations 1 to 4 nm apart. PBEsol relaxed the structures, or RPBE those of Fe, Co and Ni, and the other methods are single points. This kind of calculation narrowly missed its check against measurements. r²SCAN gave 9 of 13 bindings within a factor of 1.5 (median error 18%), while H in Al, N in Fe, O in Ta and Ag in Al were 36 to 70% too weak. Differences between like cases had 13 of 16 signs right, but a median error of 53%, where 50% was allowed. That covers only the hosts Al, Fe, Ni, Cu, Ag, Ta and W."], "members": [{"member": "vacancy", "PBEsol": 2.52, "r²SCAN": 2.52, "RPBE": 2.3}, {"member": "Mg", "PBEsol": 0.92, "r²SCAN": 0.92, "RPBE": 0.88}, {"member": "Al", "PBEsol": 0.8, "r²SCAN": 0.87, "RPBE": 0.79}, {"member": "Si", "PBEsol": 1.76, "r²SCAN": 1.88, "RPBE": 1.74}, {"member": "P", "PBEsol": 2.61, "r²SCAN": 2.77, "RPBE": 2.55}, {"member": "S", "PBEsol": 2.83, "r²SCAN": 3.04, "RPBE": 2.69}, {"member": "Ar", "PBEsol": 3.05, "r²SCAN": 3.61, "RPBE": 3.3}, {"member": "Sc", "PBEsol": 1.11, "r²SCAN": 1.21, "RPBE": 1.12}, {"member": "Ti", "PBEsol": 0.04, "r²SCAN": 0.05, "RPBE": 0.06}, {"member": "V", "PBEsol": 0.46, "r²SCAN": 0.45, "RPBE": 0.39}, {"member": "Cr", "PBEsol": 1.11, "r²SCAN": 1.09, "RPBE": 0.99}, {"member": "Mn", "note": "Its record lists doubts.", "PBEsol": 1.59, "r²SCAN": 0.97, "RPBE": 1.26}, {"member": "Fe", "note": "Its record lists doubts.", "PBEsol": 1.71, "r²SCAN": 1.2, "RPBE": 1.34}, {"member": "Ni", "PBEsol": 2.07, "r²SCAN": 2.11, "RPBE": 1.86}, {"member": "Cu", "PBEsol": 1.66, "r²SCAN": 1.71, "RPBE": 1.48}, {"member": "Zn", "PBEsol": 1.22, "r²SCAN": 1.28, "RPBE": 1.08}, {"member": "Ga", "PBEsol": 1.2, "r²SCAN": 1.28, "RPBE": 1.11}, {"member": "Ge", "PBEsol": 1.51, "r²SCAN": 1.62, "RPBE": 1.45}, {"member": "Y", "PBEsol": 2.49, "r²SCAN": 2.69, "RPBE": 2.47}, {"member": "Zr", "PBEsol": 1.19, "r²SCAN": 1.27, "RPBE": 1.13}, {"member": "Nb", "PBEsol": 0.27, "r²SCAN": 0.28, "RPBE": 0.24}, {"member": "Ru", "PBEsol": 1.19, "r²SCAN": 1.25, "RPBE": 1.13}, {"member": "Rh", "PBEsol": 1.43, "r²SCAN": 1.49, "RPBE": 1.33}, {"member": "Pd", "PBEsol": 1.28, "r²SCAN": 1.34, "RPBE": 1.18}, {"member": "Ag", "PBEsol": 1.31, "r²SCAN": 1.37, "RPBE": 1.34}, {"member": "In", "PBEsol": 1.46, "r²SCAN": 1.48, "RPBE": 1.45}, {"member": "Sn", "PBEsol": 1.44, "r²SCAN": 1.45, "RPBE": 1.41}, {"member": "Sb", "PBEsol": 1.51, "r²SCAN": 1.48, "RPBE": 1.48}, {"member": "Hf", "PBEsol": 0.92, "r²SCAN": 0.93, "RPBE": 0.9}, {"member": "Ta", "PBEsol": 0.23, "r²SCAN": 0.24, "RPBE": 0.23}, {"member": "W", "note": "Its record lists doubts.", "PBEsol": 0.0, "r²SCAN": -0.01, "RPBE": -0.01}, {"member": "Re", "PBEsol": 0.46, "r²SCAN": 0.5, "RPBE": 0.47}, {"member": "Os", "PBEsol": 1.05, "r²SCAN": 1.13, "RPBE": 1.04}, {"member": "Ir", "PBEsol": 1.41, "r²SCAN": 1.5, "RPBE": 1.37}, {"member": "Pt", "PBEsol": 1.39, "r²SCAN": 1.48, "RPBE": 1.33}, {"member": "Au", "PBEsol": 1.59, "r²SCAN": 1.6, "RPBE": 1.54}, {"member": "Bi", "PBEsol": 2.39, "r²SCAN": 2.39, "RPBE": 2.35}], "agreement": {"margin": 0.03, "all methods": {"on_each_member's_sign": {"agree": 36, "disagree": 0, "too_close_to_tell": 1}, "on_each_pair's_order": {"agree": 590, "disagree": 37, "too_close_to_tell": 39}}, "r²SCAN against PBEsol": {"on_each_member's_sign": {"agree": 36, "disagree": 0, "too_close_to_tell": 1}, "on_each_pair's_order": {"agree": 604, "disagree": 32, "too_close_to_tell": 30}, "mean_difference": 0.0341, "mean_absolute_difference_as_percent_of_the_mean_size": 7.2, "mean_absolute_difference_in_changes_between_members_as_percent_of_their_mean_size": 17.6}, "RPBE against PBEsol": {"on_each_member's_sign": {"agree": 36, "disagree": 0, "too_close_to_tell": 1}, "on_each_pair's_order": {"agree": 612, "disagree": 18, "too_close_to_tell": 36}, "mean_difference": -0.0651, "mean_absolute_difference_as_percent_of_the_mean_size": 6.0, "mean_absolute_difference_in_changes_between_members_as_percent_of_their_mean_size": 12.6}}}]}